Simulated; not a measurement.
{"formula": "Sr7Ir4O19", "space_group": "P-1", "property": "magnetic ground state among collinear orders", "method": {"name": "r²SCAN", "program": "dft", "known_error": "On insulators without a U in our tests, it told rightly whether a magnet has a net moment or is an antiferromagnet in 124 of 135, missed measured ordered moments by 0.4 μB on average, and gave an order to 9 of 22 that really have none. Its competing phases and elements may have used one too. Put on one zero, their energies agreed within 0.13 meV per atom in nine of ten, but about one magnetic run in fifty ended in another state."}, "notes": ["The moments are spins alone, and a site's is that within a sphere whose radius is about 0.4 of its atom's shortest bond. That holds only a third to three quarters of a 4d or 5d ion's spin.", "A label such as Ir1 counts that element's sites, in the structure's order.", "The values with spin–orbit coupling rest on a further run, with no atom moved and the spins started along c. All the others leave it out.", "With spin–orbit coupling a gap in r²SCAN is usually too narrow, so it needn't be nearer the real one than the gap without.", "The magnetic orders were compared without spin–orbit coupling, which is strong on Ir, and can change which is lowest."], "caution": "Some of these results are doubtful; see the notes after them.", "values": {"magnetic_order": "antiferromagnetic", "kind_of_order_is_decided_in_this_method": true, "net_moment_μB_per_formula_unit": 0.0, "site_moments_μB": {"Ir1": [0.98, -0.98], "Ir2": [0.96, -0.96], "O3": [0.17, -0.17], "O6": [0.27, -0.27], "O9": [0.24, -0.24], "O7": [0.13, -0.13], "O4": [0.27, -0.27], "O8": [0.29, -0.29], "O2": [0.24, -0.24], "O10": [0.25, -0.25]}, "with_spin_orbit": {"sizes_of_spin_moments_μB": {"Ir": 0.91, "O": {"from": 0.0, "to": 0.28}}}, "without_it_on_the_same_k_points": {"sizes_of_spin_moments_μB": {"Ir": 0.97, "O": {"from": 0.0, "to": 0.29}}}, "list_of_orders_from_another_structure_or_filling": [{"order": "the ground state's order (spins opposed in half of the Ir–Ir pairs at 3.97 Å, all at 4.00 Å and none at 6.62 Å)", "energy_meV_per_magnetic_atom": -92}, {"order": "spins opposed in half of the Ir–Ir pairs at 3.97 Å, all at 4.00 Å and all at 6.62 Å", "energy_meV_per_magnetic_atom": -91}, {"order": "spins opposed in all of the Ir–Ir pairs at 3.97 Å, none at 4.00 Å and all at 6.62 Å", "energy_meV_per_magnetic_atom": -89}, {"order": "spins opposed in half of the Ir–Ir pairs at 3.97 Å, none at 4.00 Å and all at 6.62 Å", "energy_meV_per_magnetic_atom": -88}, {"order": "spins opposed in all of the Ir–Ir pairs at 3.97 Å, all at 4.00 Å and all at 6.62 Å", "energy_meV_per_magnetic_atom": -84}, {"order": "parallel spins", "energy_meV_per_magnetic_atom": 0}]}, "structure": {"cell": {"a": 5.528, "b": 7.363, "c": 10.489, "alpha": 97.71, "beta": 90.8, "gamma": 111.53}, "sites": [["Sr", "1a", 0, 0, 0], ["Sr", "2i", 0.087, 0.1628, 0.6634], ["Sr", "2i", 0.2887, 0.5845, 0.9095], ["Sr", "2i", 0.3593, 0.7116, 0.5433], ["Ir", "2i", 0.1695, 0.3376, 0.2801], ["Ir", "2i", 0.4698, 0.9328, 0.179], ["O", "1d", 0.5, 0, 0], ["O", "2i", 0.0072, 0.4964, 0.663], ["O", "2i", 0.1179, 0.2138, 0.4369], ["O", "2i", 0.1248, 0.7696, 0.1323], ["O", "2i", 0.1607, 0.8851, 0.7872], ["O", "2i", 0.1849, 0.397, 0.1108], ["O", "2i", 0.3755, 0.1695, 0.2162], ["O", "2i", 0.3975, 0.2619, 0.8739], ["O", "2i", 0.4524, 0.9084, 0.3546], ["O", "2i", 0.4909, 0.5245, 0.3465]], "relaxed_in": "r²SCAN", "starting_structure": "a guess, made by putting other elements into another crystal's structure, and relaxing or resizing it with learned potentials"}, "ground_state": {"method": "r²SCAN", "program": "dft", "energy_above_hull_meV_per_atom": 0}, "notes_on_the_results": {"notes": ["By their coarse meshes of k-points, the list's energies can be several meV off.", "The runs in the list of orders had another structure, spin state or filling of the orbitals than the ground state, so their energies don't measure the coupling of its spins.", "The crystal's relaxation began in space group C2/m with 30 atoms in the primitive cell, and didn't keep that symmetry.", "Spins are opposed in half of the Ir1–Ir2 pairs at 3.95 Å and in all of the Ir2–Ir2 pairs at 4.00 Å. The spins form (1 1 −1) layers 1.6 to 1.9 Å apart, two up and two down. The pairs that O bridges at over 140° are Ir–O–Ir at 3.95 Å (159 to 165°), half opposed; and Ir–O–Ir at 4.00 Å (180°), all opposed.", "This is the lowest state found from 27 collinear starts. The list's distances and energies, per Ir, are from rougher runs with fewer k-points, on the structure to which parallel spins first relaxed. With the two compared states relaxed and with the full k-points, this state lies 87 meV per Ir below parallel spins. The list leaves out further states, from −88 up. In the list, the state at 0 is a metal.", "Parallel spins gain 21 meV per Ir by a distortion that changes the crystal's symmetry, to which an opposed order led, and the comparison allows for that.", "The ground state's band edges weren't searched for again with spin–orbit coupling, so its gap with that may be too wide.", "Without a U, the gap in r²SCAN of a compound with moments on an open d shell can be several times too narrow."]}}